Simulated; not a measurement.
{"formula": "K7ZrP4", "space_group": "Pmn2_1", "property": "Bader charges", "method": {"name": "r²SCAN+rVV10, with Bader's analysis of the density", "program": "our DFT code", "known_error": "In our tests on over 100 crystals, our DFT code's and VASP's mean charges of an element differed by 0.01 e in the median, and by about 0.3 e at most, in perchlorates, where our DFT code's match a calculation with all the electrons."}, "notes": ["A Bader charge is not an oxidation state: in a salt it's usually smaller, and in an alloy it also counts how the atoms share the space.", "Our own script averages the atoms' charges, and gives any maximum of the density on a bond between two like atoms of a non-metal or metalloid to those atoms.", "Electrons between the atoms, as in an electride, count as an atom's unless the density has a maximum there."], "caution": "The crystal's structure or ground state is in some doubt; see the notes after the results.", "values": {"mean_charges_e": {"K": 0.74, "Zr": 1.72, "P": -1.73}, "mean_basin_volumes_Å3": {"K": 23.3, "Zr": 16.7, "P": 47.3}}, "structure": {"cell": {"a": 9.97, "b": 9.107, "c": 8.129}, "sites": [["K", "2a", 0, 0.0429, 0], ["K", "2a", 0, 0.3454, 0.2037], ["K", "2a", 0, 0.9186, 0.4638], ["K", "4b", 0.2077, 0.541, 0.4854], ["K", "4b", 0.2145, 0.1669, 0.6579], ["Zr", "2a", 0, 0.68, 0.8606], ["P", "2a", 0, 0.4088, 0.7812], ["P", "2a", 0, 0.6865, 0.1704], ["P", "4b", 0.2117, 0.8167, 0.7642]], "relaxed_in": "r²SCAN+rVV10", "starting_structure": "a guess, made by putting other elements into another crystal's structure, and relaxing or resizing it with learned potentials"}, "ground_state": {"method": "r²SCAN+rVV10", "program": "our DFT code", "energy_above_hull_meV_per_atom": 2, "magnetic_order": "ferromagnetic", "kind_of_order_is_decided_in_this_method": false}, "notes_on_the_results": {"notes": ["The remaining notes are on the crystal's structure and ground state.", "The magnetic order is undecided, since a rougher run with opposed spins, which are slight within the atomic spheres, ended near or below parallel spins and wasn't followed up. DFT often gives a metal weak moments that the real one lacks, so this one's may not be real.", "The ground state's Fermi level lies about 0.1 eV below a gap of about 1.9 eV, with 2 holes between them for every 24 atoms."]}, "run_times": {"this_property": ["Our DFT code, r²SCAN+rVV10 single point with Bader charges (24 atoms, 120 k-points, spin-polarised): 4.3 min on 16 vCPUs (Intel Xeon)."]}}